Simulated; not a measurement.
{"formula": "AgTi4(PO4)6", "space_group": "P-1", "property": "magnetic ground state among collinear orders", "method": {"name": "r²SCAN", "program": "dft", "known_error": "On insulators without a U in our tests, it told rightly whether a magnet has a net moment or is an antiferromagnet in 124 of 135, missed measured ordered moments by 0.4 μB on average, and gave an order to 9 of 22 that really have none. Its competing phases and elements may have used one too. Put on one zero, their energies agreed within 0.13 meV per atom in nine of ten, but about one magnetic run in fifty ended in another state."}, "notes": ["The moments are spins alone, and a site's is that within a sphere whose radius is about 0.4 of its atom's shortest bond.", "A label such as O1 counts that element's sites, in the structure's order."], "caution": "Some of these results are doubtful; see the notes after them.", "structure": {"cell": {"a": 8.446, "b": 8.483, "c": 8.655, "alpha": 89.54, "beta": 61.2, "gamma": 60.25}, "sites": [["Ag", "1a", 0, 0, 0], ["Ti", "2i", 0.2789, 0.3641, 0.0812], ["Ti", "2i", 0.2954, 0.8526, 0.5582], ["P", "2i", 0.2189, 0.5341, 0.7525], ["P", "2i", 0.2191, 0.7535, 0.2336], ["P", "2i", 0.4932, 0.969, 0.7554], ["O", "2i", 0.0108, 0.914, 0.2444], ["O", "2i", 0.0247, 0.5317, 0.7894], ["O", "2i", 0.1827, 0.7237, 0.721], ["O", "2i", 0.2074, 0.8168, 0.4069], ["O", "2i", 0.2242, 0.5715, 0.2345], ["O", "2i", 0.2499, 0.5148, 0.9122], ["O", "2i", 0.3359, 0.1962, 0.2228], ["O", "2i", 0.3428, 0.9156, 0.7528], ["O", "2i", 0.3469, 0.1541, 0.9102], ["O", "2i", 0.3792, 0.0079, 0.4326], ["O", "2i", 0.4108, 0.7325, 0.0594], ["O", "2i", 0.4244, 0.3687, 0.576]], "relaxed_in": "r²SCAN", "starting_structure": "a guess, made by putting other elements into another crystal's structure, and relaxing or resizing it with learned potentials"}, "values": {"magnetic_order": "ferromagnetic", "kind_of_order_is_decided_in_this_method": false, "net_moment_μB_per_formula_unit": 1.0, "magnetisation_T": 0.026, "site_moments_μB": {"Ag": 0.44, "O1": 0.09, "O8": 0.07}, "list_of_orders_from_another_structure_or_filling": [{"order": "spins opposed in none of the Ag–Ag pairs at 8.45 Å, none at 8.48 Å and all at 8.65 Å", "energy_meV_per_magnetic_atom": -3.0}, {"order": "spins opposed in all of the Ag–Ag pairs at 8.45 Å, all at 8.48 Å and all at 8.65 Å", "energy_meV_per_magnetic_atom": -2.7}, {"order": "spins opposed in all of the Ag–Ag pairs at 8.45 Å, none at 8.48 Å and none at 8.65 Å", "energy_meV_per_magnetic_atom": -0.1}, {"order": "parallel spins", "energy_meV_per_magnetic_atom": 0}]}, "ground_state": {"method": "r²SCAN", "program": "dft", "energy_above_hull_meV_per_atom": 12}, "notes_on_the_results": {"notes": ["Opposed spins lay about as low or lower in the rougher runs, and that order may not have been relaxed in the structure by which parallel spins then gained, so the kind of order isn't decided.", "By their coarse meshes of k-points, the list's energies can be several meV off.", "The runs in the list of orders had another structure, spin state or filling of the orbitals than the ground state, so their energies don't measure the coupling of its spins.", "The crystal's relaxation began in space group R-3 with 35 atoms in the primitive cell, and didn't keep that symmetry.", "This is the lowest state found from 25 collinear starts. The list's distances and energies, per Ag, are from rougher runs with fewer k-points, on one structure close to the final one. The differences below zero are too small for those runs to tell, and weren't followed up. The list leaves out further states, from 0.0 up.", "The starting structure's symmetry leaves electrons in a partly filled degenerate level, so strains that split it were tried too, and led to this state.", "Parallel spins gain 85 meV per Ag on leaving the crystal's symmetry, under which the electrons share a degenerate level's orbitals equally. That comes from filling some of those orbitals rather than others, together with the distortion, and mostly from the filling if the atoms hardly move.", "Without a U, the gap in r²SCAN of a compound with moments on an open d shell can be several times too narrow."]}}